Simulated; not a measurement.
{"reaction": "Pt(CO)3(NCMe) → Pt(CO)2(NCMe) + CO", "what": "Loss of CO from (acetonitrile)tricarbonylplatinum as a neutral molecule, in the gas", "ligands": {"CO": "carbonyl", "NCMe": "acetonitrile"}, "about": "Each species is calculated as one uncharged molecule in vacuum, in its lowest form found, whatever its form in a real solid, liquid or vapour. Molecules are chosen to fill series, and some have never been made.", "series": ["Loss of CO from Pt(CO)3Z (Z neutral) as a neutral molecule, in the gas"], "method": {"program": "The DFT code, in Gaussian basis sets, with all electrons and scalar relativity (X2C).", "structures": "Shapes, conformers and spins were searched with the learned potential OrbMol-v2. The lowest few of each spin were then relaxed in PBE0-D3(BJ), which also gave the harmonic vibrations. That used x2c-TZVPPall on C and H, and the energies' basis on other atoms."}, "no_result": "No intact minimum of Pt(CO)3(NCMe) was found: in PBE0-D3(BJ) it rearranged as it relaxed, with 1 N–Pt bond broken.", "run_times": ["search over shapes, conformers and spins, with the learned potential OrbMol-v2, 3 runs (2 to 13 atoms): 11 to 77 s each on 4 vCPUs (AMD EPYC, Intel Xeon).", "PBE0-D3(BJ) relaxations and vibrations, in the DFT code, 2 runs (11 to 13 atoms): 238 to 383 s each on 8 vCPUs (AMD EPYC).", "single points in four functionals, with PBE0's charges and bond orders, in the DFT code (11 atoms): 97 s on 8 vCPUs (AMD EPYC).", "PBE0-D3(BJ) relaxations and vibrations, in the DFT code (2 atoms): 6 s on 4 vCPUs (AMD EPYC).", "single points in four functionals, with PBE0's charges and bond orders, in the DFT code (2 atoms): 9 s on 4 vCPUs (AMD EPYC)."]}